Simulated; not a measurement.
{"material": "I-42d CuInTe₂(001) on C2/m Al₂O₃(100)", "family": "junctions of semiconductors and insulators", "design": {"substrate": "Al2O3 C2/m", "film": "CuInTe2", "fit": 1}, "method": "One abrupt interface between two stoichiometric slabs in vacuum, at 0 K, with the film strained to the substrate. Indices are on the axes of each space group's standard setting. Each crystal was relaxed beforehand in r²SCAN+rVV10 in VASP. The learned potential PET-MAD ranked its faces and endings, and with D3 chose the arrangement, and but for magnetic metals and some other magnets set the film's thinning and inner displacements and each slab's far face, which DFT holds as they are. r²SCAN+rVV10 in our DFT code (PAW, 480 eV, dipole correction) relaxed up to 6 Å on each side of the interface, and the same atoms of each slab alone, for up to three pairs of endings. The values are those of the pair with the highest work of separation less the cost of its two cuts, which is the potential's less what the bare slabs gain in DFT. Band edges are those of the unstrained bulk crystals in HSE06, plus any spin–orbit shift from r²SCAN in VASP, lined up by the atoms' potentials in each slab's middle, and followed to the interface along any field there.", "check_against_measurements": {"summary": "The valence offsets were compared with published measurements on 103 pairs, whatever face was measured, and the conduction offsets on 40, many of them derived from measured gaps. They were 0.91 and 0.93 eV off (root mean square). Half of the valence offsets were within 0.38 eV, but 19 missed by over 1 eV, and the worst by 3.9 eV. Sorted afterwards, those with a face that is said to be made neutral by a partly filled plane, or with a warning of a field, did no better than predicting no change, and those with a gap of over 6 eV were about 1.2 eV off. The work and the dipole are unchecked. About a fifth of the library was added after this comparison: most of its magnets, ordered alloys and semimetals, every crystal of over 24 atoms, and those with Pr, Nd or a noble gas.", "properties": {"valence offset": {"bar": "missed, with a mean error in a change of 0.92 eV, against a bar of 0.35 and 1.76 for predicting no change", "least_change_taken_as_resolved": "0.95 eV"}, "conduction offset": {"bar": "missed, with a mean error in a change of 0.70 eV, against a bar of 0.35 and 1.42 for predicting no change", "least_change_taken_as_resolved": "0.95 eV"}}}, "known_limit": "Our DFT code often warns that a k-mesh, which is shifted off Γ, lacks the crystal's symmetry. For 107 bulk crystals with that warning, the HSE06 gaps were within 0.1 eV of VASP's. Its effect on the slabs is untested.", "warnings": ["Nothing tests how far the two crystals would react in time, or whether this interface could be grown. Other faces, endings or oxygen contents can give very different values."], "caution": "Some of these results are doubtful; see the notes after them.", "substrate": {"formula": "Al2O3", "space_group": "C2/m", "lattice_lengths_A": [11.754, 2.903, 5.61], "face": "(100)", "cells_in_the_ending": 1, "outer_planes_before_relaxing": "AlO₂, Al at 0.9 Å, O₂ at 2.0 Å", "on_the_relaxed_bare_face": "each element's outermost atom lies at a depth of 0.0 Å for O and 0.3 Å for Al", "hse06_gap_eV": 6.64, "r2scan_rvv10_gap_without_spin_orbit_coupling_eV": 5.57, "spin_orbit_coupling_included": false, "bare_ionisation_energy_eV": 7.94, "bare_electron_affinity_eV": 1.3}, "film": {"formula": "CuInTe2", "space_group": "I-42d", "lattice_lengths_A": [6.209, 6.209, 12.407], "face": "(001)", "cells_in_the_ending": 1, "outer_planes_before_relaxing": "Te, CuIn at 1.6 Å (the cut goes through a plane of Te₂, and leaves it partly filled, with Te)", "on_the_relaxed_bare_face": "each element's outermost atom lies at a depth of 0.0 Å for Te, 2.0 Å for In and 2.0 Å for Cu", "note": "The lattice lengths are the unstrained crystal's, and the bare levels the strained film's.", "hse06_gap_eV": 0.83, "r2scan_rvv10_gap_without_spin_orbit_coupling_eV": 0.46, "spin_orbit_coupling_included": true, "bare_ionisation_energy_eV": 5.63, "bare_electron_affinity_eV": 4.8}, "fit": "2 cells of CuInTe₂(001) on 5 of Al₂O₃(100), with [010] along [011], in 81.4 Å² and 264 atoms; the film is strained by +4.5% and +1.0% in the plane and −3.8% along its normal", "values": {"valence_offset_eV": 2.31, "conduction_offset_eV": -3.49, "work_of_separation_J_per_m2": 0.16, "shortest_distance_across_A": 3.22, "interface_dipole_eV": 0.01, "alignment": "straddling (type I), with the lower conduction edge in CuInTe₂ and the higher valence edge in CuInTe₂"}, "standard_errors": {}, "definitions": {"valence_offset_eV": "The film's valence edge less the substrate's.", "conduction_offset_eV": "The film's conduction edge less the substrate's.", "work_of_separation_J_per_m2": "The energy to part the interface into two relaxed slabs, with the film still strained.", "shortest_distance_across_A": "The shortest distance between an atom of the substrate and one of the film.", "interface_dipole_eV": "How far joining raises the film's levels against the substrate's, from where a common vacuum level puts them."}, "search": ["the learned potential PET-MAD, with D3's dispersion, relaxed 32 placings, and has a work of separation of 0.13 J/m² for this one", "Al₂O₃ ends, before relaxing and in one cell of its face, in AlO₂, Al at 0.9 Å, O₂ at 2.0 Å", "CuInTe₂ ends, before relaxing and in one cell of its face, in Te, CuIn at 1.6 Å (the cut goes through a plane of Te₂, and leaves it partly filled, with Te)"], "other_endings": [], "bonding": "shortest distance across 3.22 Å (Te–O, the film's atom first); contacts within 1.17 times their covalent radii and 0.7 Å of both atoms' shortest: none", "structure": {"cell_A": [[2.903, 5.61, 0.0], [-11.611, 5.61, 0.0], [0.0, 0.0, 64.0]], "symbols": "O O Al Al O O Al Al O O O O Al Al O O Al Al O O O O Al Al O O Al Al O O O O Al Al O O Al Al O O O O Al Al O O Al Al O O O O Al Al O O Al Al O O O O Al Al O O Al Al O O O O Al Al O O Al Al O O O O Al Al O O Al Al O O O O Al Al O O Al Al O O O O Al Al O O Al Al O O O O Al Al O O Al Al O O O O Al Al O O Al Al O O O O Al Al O O Al Al O O O O Al Al O O Al Al O O O O Al Al O O Al Al O O O O Al Al O O Al Al O O O O Al Al O O Al Al O O O O Al Al O O Al Al O O O O Al Al O O Al Al O O Te Cu In Te Te Cu In Te Te Cu In Te Te Cu In Te Te Cu In Te Te Cu In Te Te Cu In Te Te Cu In Te Te Cu In Te Te Cu In Te Te Cu In Te Te Cu In Te Te Cu In Te Te Cu In Te Te Cu In Te Te Cu In Te", "substrate_atoms": 200, "positions_from_the_learned_potential_A": [[-7.26, 6.75, 7.67], [-7.26, 9.92, 7.69], [-8.71, 11.14, 7.93], [-7.26, 8.33, 8.51], [-8.71, 8.31, 9.52], [-8.71, 11.17, 9.75], [-10.16, 5.52, 10.71], [-8.71, 8.41, 11.4], [-7.26, 9.57, 11.5], [-7.26, 7.06, 11.6], [-8.71, 8.25, 13.35], [-5.81, 5.72, 13.48], [-7.26, 6.89, 13.52], [-8.71, 9.77, 14.29], [-7.26, 9.72, 15.27], [-7.26, 7.02, 15.38], [-8.71, 6.97, 16.36], [-7.26, 9.84, 17.13], [-8.71, 11.02, 17.17], [-5.81, 8.49, 17.3], [-7.26, 9.67, 19.05], [-7.26, 7.14, 19.18], [-8.71, 8.32, 19.22], [-10.16, 5.59, 19.99], [-8.71, 11.15, 20.97], [-8.71, 8.44, 21.08], [-7.26, 8.39, 22.06], [-8.71, 5.66, 22.83], [-7.26, 6.84, 22.87], [-7.26, 9.92, 23.0], [-8.71, 11.1, 24.75], [-5.81, 8.59, 24.85], [-7.26, 9.75, 24.94], [-8.71, 7.03, 25.64], [-7.25, 6.99, 26.61], [-7.25, 9.85, 26.83], [-8.71, 4.22, 27.84], [-7.25, 7.02, 28.42], [-5.8, 8.24, 28.66], [-5.8, 5.8, 28.68], [-4.35, 6.75, 7.67], [-7.26, 4.31, 7.69], [-8.71, 5.53, 7.93], [-4.35, 8.33, 8.51], [-5.81, 8.31, 9.52], [-8.71, 5.56, 9.75], [-7.26, 5.52, 10.71], [-5.8, 8.41, 11.4], [-7.26, 3.97, 11.5], [-4.35, 7.06, 11.6], [-5.81, 8.25, 13.35], [-2.9, 5.72, 13.48], [-4.35, 6.89, 13.52], [-5.81, 9.77, 14.29], [-7.26, 4.11, 15.27], [-4.35, 7.02, 15.38], [-5.81, 6.97, 16.36], [-7.26, 4.23, 17.13], [-8.71, 5.41, 17.17], [-5.81, 2.88, 17.3], [-7.26, 4.06, 19.05], [-4.35, 7.14, 19.18], [-5.81, 8.32, 19.22], [-7.26, 5.59, 19.99], [-8.71, 5.54, 20.97], [-5.81, 8.44, 21.08], [-4.35, 8.39, 22.06], [-5.81, 5.66, 22.83], [-4.35, 6.84, 22.87], [-7.26, 4.31, 23.0], [-8.71, 5.49, 24.75], [-5.81, 2.98, 24.85], [-7.26, 4.14, 24.94], [-5.8, 7.03, 25.63], [-4.35, 6.99, 26.6], [-7.26, 4.24, 26.83], [-5.81, 4.22, 27.84], [-4.35, 7.02, 28.42], [-2.9, 8.24, 28.65], [-2.9, 5.8, 28.67], [-1.45, 6.75, 7.67], [-4.35, 4.31, 7.69], [-5.81, 5.53, 7.93], [-4.35, 2.72, 8.51], [-2.9, 8.31, 9.52], [-5.8, 5.56, 9.75], [-4.35, 5.52, 10.71], [-2.9, 8.41, 11.4], [-4.35, 3.97, 11.5], [-1.45, 7.06, 11.6], [-2.9, 8.25, 13.35], [-0.0, 5.72, 13.48], [-1.45, 6.89, 13.52], [-5.81, 4.16, 14.29], [-4.35, 4.11, 15.27], [-1.45, 7.02, 15.38], [-2.9, 6.97, 16.36], [-4.35, 4.23, 17.13], [-5.81, 5.41, 17.17], [-2.9, 2.88, 17.3], [-4.35, 4.06, 19.05], [-1.45, 7.14, 19.18], [-2.9, 8.32, 19.22], [-4.35, 5.59, 19.99], [-5.81, 5.54, 20.97], [-5.81, 2.83, 21.08], [-4.35, 2.78, 22.06], [-2.9, 5.66, 22.83], [-1.45, 6.84, 22.87], [-4.35, 4.31, 23.0], [-5.81, 5.49, 24.75], [-2.9, 2.98, 24.85], [-4.35, 4.14, 24.94], [-2.9, 7.03, 25.64], [-1.45, 6.99, 26.6], [-4.36, 4.24, 26.83], [-2.9, 4.22, 27.83], [-1.45, 7.01, 28.42], [-2.91, 2.64, 28.67], [-0.0, 5.8, 28.68], [-10.16, 6.75, 7.67], [1.45, 4.31, 7.69], [0.0, 5.53, 7.93], [-10.16, 8.33, 8.51], [0.0, 2.7, 9.52], [0.0, 5.56, 9.75], [1.45, 5.52, 10.71], [0.0, 2.8, 11.4], [1.45, 3.97, 11.5], [-10.16, 7.06, 11.6], [0.0, 2.64, 13.35], [-8.71, 5.72, 13.48], [-10.16, 6.89, 13.52], [0.0, 4.16, 14.29], [1.45, 4.11, 15.27], [-10.16, 7.02, 15.38], [-0.0, 1.36, 16.36], [1.45, 4.23, 17.13], [-0.0, 5.41, 17.17], [-8.71, 8.49, 17.3], [1.45, 4.06, 19.05], [-10.16, 7.14, 19.18], [-0.0, 2.71, 19.22], [1.45, 5.59, 19.99], [-0.0, 5.54, 20.97], [-0.0, 2.83, 21.08], [-10.16, 8.39, 22.06], [0.0, 0.05, 22.83], [-10.16, 6.84, 22.87], [1.45, 4.31, 23.0], [0.0, 5.49, 24.75], [-8.71, 8.59, 24.86], [1.45, 4.14, 24.94], [0.0, 1.42, 25.64], [-10.16, 6.99, 26.62], [1.45, 4.24, 26.83], [-8.71, 9.83, 27.83], [-10.16, 7.02, 28.44], [-8.7, 8.24, 28.64], [-8.7, 5.79, 28.68], [-1.45, 1.14, 7.67], [-1.45, 4.31, 7.69], [-2.9, 5.53, 7.93], [-1.45, 2.72, 8.51], [-2.9, 2.7, 9.52], [-2.9, 5.56, 9.75], [-1.45, 5.52, 10.71], [-2.9, 2.8, 11.4], [-1.45, 3.97, 11.5], [-1.45, 1.45, 11.6], [-2.9, 2.64, 13.35], [-0.0, 0.11, 13.48], [-1.45, 1.28, 13.52], [-2.9, 4.16, 14.29], [-1.45, 4.11, 15.27], [-1.45, 1.41, 15.38], [0.0, 6.97, 16.36], [-1.45, 4.23, 17.13], [-2.9, 5.41, 17.17], [-0.0, 2.88, 17.3], [-1.45, 4.06, 19.05], [-1.45, 1.53, 19.18], [-2.9, 2.71, 19.22], [-1.45, 5.59, 19.99], [-2.9, 5.54, 20.97], [-2.9, 2.83, 21.08], [-1.45, 2.78, 22.06], [-0.0, 5.66, 22.83], [-1.45, 1.23, 22.87], [-1.45, 4.31, 23.0], [-2.9, 5.49, 24.75], [-0.0, 2.97, 24.86], [-1.45, 4.14, 24.94], [-2.9, 1.42, 25.63], [-1.45, 1.39, 26.61], [-1.45, 4.24, 26.83], [-0.0, 4.22, 27.84], [-1.45, 1.4, 28.42], [-0.01, 2.64, 28.66], [-0.01, 0.19, 28.67], [-5.27, 7.97, 56.33], [-3.95, 8.49, 54.31], [-6.85, 7.52, 54.26], [-6.68, 5.05, 52.92], [-2.64, 6.68, 52.98], [-4.67, 5.93, 51.48], [-9.06, 4.56, 51.45], [-3.83, 4.03, 49.94], [-5.49, 7.87, 49.94], [-7.56, 7.35, 48.47], [-6.11, 3.14, 48.49], [-2.3, 6.56, 46.96], [-7.02, 5.33, 46.96], [-9.02, 4.55, 45.49], [-4.66, 5.95, 45.5], [-5.29, 8.24, 43.97], [-4.03, 3.66, 43.97], [-6.11, 3.14, 42.5], [-7.56, 7.35, 42.52], [-6.66, 5.16, 40.99], [-2.67, 6.73, 40.99], [-4.66, 5.95, 39.52], [-9.02, 4.55, 39.53], [-3.83, 4.03, 38.0], [-5.49, 7.87, 38.0], [-7.55, 7.34, 36.51], [-6.15, 3.16, 36.58], [-2.25, 6.63, 35.04], [-6.97, 5.33, 34.97], [-3.48, 2.43, 33.67], [-4.4, 5.3, 33.74], [-3.71, 3.84, 31.66], [0.53, 5.16, 56.33], [1.86, 5.69, 54.31], [-1.05, 4.72, 54.26], [-0.87, 2.24, 52.92], [-8.45, 9.48, 52.98], [1.14, 3.13, 51.48], [-3.25, 1.76, 51.45], [-9.64, 6.83, 49.94], [0.32, 5.06, 49.94], [-1.76, 4.54, 48.47], [-0.31, 0.34, 48.49], [-8.11, 9.37, 46.96], [-1.22, 2.52, 46.96], [-3.21, 1.74, 45.49], [1.14, 3.14, 45.5], [0.52, 5.43, 43.97], [-9.84, 6.47, 43.97], [-0.31, 0.33, 42.5], [-1.76, 4.54, 42.52], [-0.85, 2.36, 40.99], [-8.47, 9.54, 40.99], [1.14, 3.14, 39.52], [-3.21, 1.74, 39.53], [-9.64, 6.83, 38.0], [0.32, 5.06, 38.0], [-1.74, 4.54, 36.5], [-0.34, 0.37, 36.58], [-8.06, 9.43, 35.05], [-1.17, 2.53, 34.95], [-9.27, 5.19, 33.7], [-10.21, 8.12, 33.74], [-9.49, 6.61, 31.69]], "relaxed_positions_A": [[-7.26, 6.75, 7.67], [-7.26, 9.92, 7.69], [-8.71, 11.14, 7.93], [-7.26, 8.33, 8.51], [-8.71, 8.31, 9.52], [-8.71, 11.17, 9.75], [-10.16, 5.52, 10.71], [-8.71, 8.41, 11.4], [-7.26, 9.57, 11.5], [-7.26, 7.06, 11.6], [-8.71, 8.25, 13.35], [-5.81, 5.72, 13.48], [-7.26, 6.89, 13.52], [-8.71, 9.77, 14.29], [-7.26, 9.72, 15.27], [-7.26, 7.02, 15.38], [-8.71, 6.97, 16.36], [-7.26, 9.84, 17.13], [-8.71, 11.02, 17.17], [-5.81, 8.49, 17.3], [-7.26, 9.67, 19.05], [-7.26, 7.14, 19.18], [-8.71, 8.32, 19.22], [-10.16, 5.59, 19.99], [-8.71, 11.15, 20.97], [-8.71, 8.44, 21.08], [-7.26, 8.39, 22.06], [-8.71, 5.66, 22.83], [-7.26, 6.84, 22.87], [-7.26, 9.92, 23.0], [-8.71, 11.1, 24.76], [-5.81, 8.59, 24.87], [-7.26, 9.75, 24.95], [-8.71, 7.03, 25.66], [-7.25, 6.99, 26.61], [-7.26, 9.85, 26.83], [-8.71, 4.22, 27.84], [-7.26, 7.02, 28.43], [-5.8, 8.24, 28.66], [-5.8, 5.8, 28.68], [-4.35, 6.75, 7.67], [-7.26, 4.31, 7.69], [-8.71, 5.53, 7.93], [-4.35, 8.33, 8.51], [-5.81, 8.31, 9.52], [-8.71, 5.56, 9.75], [-7.26, 5.52, 10.71], [-5.8, 8.41, 11.4], [-7.26, 3.97, 11.5], [-4.35, 7.06, 11.6], [-5.81, 8.25, 13.35], [-2.9, 5.72, 13.48], [-4.35, 6.89, 13.52], [-5.81, 9.77, 14.29], [-7.26, 4.11, 15.27], [-4.35, 7.02, 15.38], [-5.81, 6.97, 16.36], [-7.26, 4.23, 17.13], [-8.71, 5.41, 17.17], [-5.81, 2.88, 17.3], [-7.26, 4.06, 19.05], [-4.35, 7.14, 19.18], [-5.81, 8.32, 19.22], [-7.26, 5.59, 19.99], [-8.71, 5.54, 20.97], [-5.81, 8.44, 21.08], [-4.35, 8.39, 22.06], [-5.81, 5.66, 22.83], [-4.35, 6.84, 22.87], [-7.26, 4.31, 23.0], [-8.71, 5.49, 24.76], [-5.81, 2.98, 24.87], [-7.26, 4.14, 24.95], [-5.81, 7.03, 25.64], [-4.36, 6.99, 26.61], [-7.25, 4.24, 26.83], [-5.81, 4.22, 27.85], [-4.36, 7.02, 28.43], [-2.91, 8.24, 28.65], [-2.91, 5.8, 28.68], [-1.45, 6.75, 7.67], [-4.35, 4.31, 7.69], [-5.81, 5.53, 7.93], [-4.35, 2.72, 8.51], [-2.9, 8.31, 9.52], [-5.8, 5.56, 9.75], [-4.35, 5.52, 10.71], [-2.9, 8.41, 11.4], [-4.35, 3.97, 11.5], [-1.45, 7.06, 11.6], [-2.9, 8.25, 13.35], [0.0, 5.72, 13.48], [-1.45, 6.89, 13.52], [-5.81, 4.16, 14.29], [-4.35, 4.11, 15.27], [-1.45, 7.02, 15.38], [-2.9, 6.97, 16.36], [-4.35, 4.23, 17.13], [-5.81, 5.41, 17.17], [-2.9, 2.88, 17.3], [-4.35, 4.06, 19.05], [-1.45, 7.14, 19.18], [-2.9, 8.32, 19.22], [-4.35, 5.59, 19.99], [-5.81, 5.54, 20.97], [-5.81, 2.83, 21.08], [-4.35, 2.78, 22.06], [-2.9, 5.66, 22.83], [-1.45, 6.84, 22.87], [-4.35, 4.31, 23.0], [-5.81, 5.49, 24.75], [-2.9, 2.98, 24.87], [-4.36, 4.14, 24.95], [-2.9, 7.03, 25.64], [-1.45, 6.99, 26.61], [-4.36, 4.24, 26.83], [-2.9, 4.22, 27.83], [-1.46, 7.01, 28.43], [-2.91, 2.63, 28.66], [-0.0, 5.8, 28.69], [-10.16, 6.75, 7.67], [1.45, 4.31, 7.69], [0.0, 5.53, 7.93], [-10.16, 8.33, 8.51], [0.0, 2.7, 9.52], [0.0, 5.56, 9.75], [1.45, 5.52, 10.71], [0.0, 2.8, 11.4], [1.45, 3.97, 11.5], [-10.16, 7.06, 11.6], [0.0, 2.64, 13.35], [-8.71, 5.72, 13.48], [-10.16, 6.89, 13.52], [0.0, 4.16, 14.29], [1.45, 4.11, 15.27], [-10.16, 7.02, 15.38], [0.0, 1.36, 16.36], [1.45, 4.23, 17.13], [0.0, 5.41, 17.17], [-8.71, 8.49, 17.3], [1.45, 4.06, 19.05], [-10.16, 7.14, 19.18], [0.0, 2.71, 19.22], [1.45, 5.59, 19.99], [0.0, 5.54, 20.97], [0.0, 2.83, 21.08], [-10.16, 8.39, 22.06], [0.0, 0.05, 22.83], [-10.16, 6.84, 22.87], [1.45, 4.31, 23.0], [-0.0, 5.48, 24.75], [-8.71, 8.58, 24.87], [1.45, 4.14, 24.95], [0.0, 1.42, 25.65], [-10.16, 6.99, 26.63], [1.45, 4.24, 26.83], [-8.71, 9.83, 27.84], [-10.17, 7.02, 28.45], [-8.71, 8.24, 28.65], [-8.7, 5.79, 28.67], [-1.45, 1.14, 7.67], [-1.45, 4.31, 7.69], [-2.9, 5.53, 7.93], [-1.45, 2.72, 8.51], [-2.9, 2.7, 9.52], [-2.9, 5.56, 9.75], [-1.45, 5.52, 10.71], [-2.9, 2.8, 11.4], [-1.45, 3.97, 11.5], [-1.45, 1.45, 11.6], [-2.9, 2.64, 13.35], [0.0, 0.11, 13.48], [-1.45, 1.28, 13.52], [-2.9, 4.16, 14.29], [-1.45, 4.11, 15.27], [-1.45, 1.41, 15.38], [0.0, 6.97, 16.36], [-1.45, 4.23, 17.13], [-2.9, 5.41, 17.17], [0.0, 2.88, 17.3], [-1.45, 4.06, 19.05], [-1.45, 1.53, 19.18], [-2.9, 2.71, 19.22], [-1.45, 5.59, 19.99], [-2.9, 5.54, 20.97], [-2.9, 2.83, 21.08], [-1.45, 2.78, 22.06], [0.0, 5.66, 22.83], [-1.45, 1.23, 22.87], [-1.45, 4.31, 23.0], [-2.9, 5.49, 24.76], [-0.0, 2.97, 24.87], [-1.45, 4.14, 24.95], [-2.9, 1.42, 25.64], [-1.46, 1.38, 26.61], [-1.45, 4.24, 26.83], [-0.0, 4.22, 27.85], [-1.45, 1.4, 28.43], [-0.01, 2.63, 28.66], [-0.01, 0.18, 28.67], [-5.26, 7.96, 56.33], [-3.93, 8.49, 54.31], [-6.84, 7.52, 54.26], [-6.66, 5.05, 52.92], [-2.63, 6.68, 52.98], [-4.65, 5.93, 51.49], [-9.04, 4.56, 51.45], [-3.82, 4.03, 49.95], [-5.47, 7.87, 49.94], [-7.55, 7.34, 48.47], [-6.1, 3.14, 48.49], [-2.29, 6.56, 46.96], [-7.01, 5.33, 46.96], [-9.0, 4.54, 45.49], [-4.65, 5.95, 45.5], [-5.27, 8.24, 43.98], [-4.02, 3.66, 43.98], [-6.1, 3.14, 42.5], [-7.55, 7.35, 42.52], [-6.64, 5.16, 40.99], [-2.65, 6.73, 40.99], [-4.65, 5.95, 39.52], [-9.0, 4.54, 39.53], [-3.82, 4.03, 38.01], [-5.47, 7.87, 38.01], [-7.53, 7.34, 36.52], [-6.13, 3.18, 36.57], [-2.27, 6.62, 35.03], [-6.99, 5.34, 34.96], [-3.5, 2.41, 33.69], [-4.44, 5.32, 33.69], [-3.64, 3.83, 31.65], [0.55, 5.16, 56.33], [1.87, 5.68, 54.31], [-1.04, 4.71, 54.26], [-0.86, 2.24, 52.92], [-8.43, 9.48, 52.98], [1.15, 3.13, 51.49], [-3.24, 1.76, 51.45], [-9.63, 6.83, 49.95], [0.33, 5.06, 49.94], [-1.74, 4.54, 48.47], [-0.29, 0.33, 48.49], [-8.1, 9.37, 46.96], [-1.2, 2.52, 46.96], [-3.2, 1.74, 45.49], [1.16, 3.14, 45.5], [0.53, 5.43, 43.98], [-9.83, 6.46, 43.98], [-0.29, 0.33, 42.5], [-1.74, 4.54, 42.52], [-0.84, 2.35, 40.99], [-8.46, 9.53, 40.99], [1.16, 3.14, 39.52], [-3.2, 1.74, 39.53], [-9.63, 6.83, 38.01], [0.33, 5.06, 38.01], [-1.72, 4.54, 36.5], [-0.33, 0.39, 36.57], [-8.07, 9.43, 35.06], [-1.18, 2.54, 34.93], [-9.3, 5.17, 33.72], [-10.22, 8.14, 33.7], [-9.3, 6.63, 31.72]], "largest_force_eV_per_A": 0.039}, "notes_on_the_results": {"warnings": ["CuInTe₂'s bare levels, and so the dipole, are those of its partly filled plane, and may be far from a real surface's. So may the line-up, where the crystals hardly bond."]}, "run_times": ["structure search with the learned potential PET-MAD and D3 (264 atoms): 757 s on 16 vCPUs (AMD EPYC).", "r²SCAN+rVV10 potentials and edges of a bulk crystal in our DFT code, 2 runs (8 to 10 atoms): 5 to 7 s each on 16 vCPUs (AMD EPYC, Intel Xeon).", "HSE06 band edges of a bulk crystal in our DFT code, 2 runs (8 to 10 atoms): 14 to 27 s each on 16 vCPUs (AMD EPYC, Intel Xeon).", "r²SCAN+rVV10 relaxation of a slab in our DFT code, 3 runs (64 to 264 atoms): 237 to 1,115 s each on 16 vCPUs (Intel Xeon).", "r²SCAN+rVV10 single point of a slab in our DFT code, 3 runs (64 to 264 atoms): 124 to 596 s each on 16 vCPUs (Intel Xeon)."]}